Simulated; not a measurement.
{"formula": "TeS", "space_group": "P1", "property": "Raman spectrum", "method": {"name": "harmonic modes at Γ, from force constants by displacements in r²SCAN+rVV10, and Born charges and Raman tensors by perturbation theory in r²SCAN, with Placzek's formula for a powder's areas at 532 nm and 300 K, off resonance", "program": "The DFT code, with our own scripts for the modes, their symmetries and their areas", "known_error": "In our tests on 40 insulators, half of 110 measured Raman lines were met within 1.4%, and nine in ten within 7%; the line of largest area was the one that is measured strongest in 8 of 10 crystals (whose spectra we took from memory), and no efficiency was set against a measured one."}, "notes": ["Strongest means of largest area. Widths aren't calculated, and a narrow line may stand taller.", "Only a few kinds of bond are examined in naming a mode's motion, so it may also stretch others.", "Polar modes are given at their transverse frequencies, with only the Raman area that is scattered within about 15 cm⁻¹ of those. Their longitudinal and oblique waves scatter at other frequencies, and are left out of the lines, the total and the shares.", "The values leave out spin–orbit coupling.", "The remaining notes are on the crystal's structure and ground state.", "Without spin–orbit coupling, a narrow gap in r²SCAN+rVV10 of a compound of Sb, Te, Hg or Tl can be too wide as well as too narrow.", "With spin–orbit coupling a gap in r²SCAN+rVV10 is usually too narrow, so it needn't be nearer the real one than the gap without."], "caution": "Some of these results are doubtful; see the notes after them.", "structure": {"cell": {"a": 4.274, "b": 4.384, "c": 10.332, "alpha": 89.4, "beta": 89.12, "gamma": 62.41}, "sites": [["Te", "1a", 0, 0, 0], ["Te", "1a", 0.0013, 1.0016, 0.524], ["Te", "1a", 0.7335, 0.7283, 0.3352], ["S", "1a", 0.5356, 0.1928, 0.1678], ["S", "1a", 0.5262, 0.2045, 0.6948], ["S", "1a", 0.725, 0.8136, 0.8319]], "relaxed_in": "r²SCAN+rVV10", "starting_structure": "a guess, made by putting other elements into another crystal's structure, and relaxing or resizing it with learned potentials"}, "values": {"lines_allowed_by_symmetry": 15, "strongest_line_cm-1": 255, "strongest_line_percent_of_area": 22, "strongest_line_efficiency_1e-9_per_cm_per_sr": 35000, "total_efficiency_1e-9_per_cm_per_sr": 160000, "lines": [{"frequency_cm-1": 50, "symmetry": "A", "area_percent_of_strongest": 16, "kinetic_energy_and_motion": "Te 90%; bends Te₃S₃ groups"}, {"frequency_cm-1": 56, "symmetry": "A", "area_percent_of_strongest": 22, "kinetic_energy_and_motion": "Te 87%; bends Te₃S₃ groups"}, {"frequency_cm-1": 74, "symmetry": "A", "area_percent_of_strongest": 7, "kinetic_energy_and_motion": "Te 70%, S 30%; turns Te₃S₃ groups"}, {"frequency_cm-1": 97, "symmetry": "A", "area_percent_of_strongest": 18, "kinetic_energy_and_motion": "Te 86%; turns Te₃S₃ groups"}, {"frequency_cm-1": 110, "symmetry": "A", "area_percent_of_strongest": 14, "kinetic_energy_and_motion": "Te 89%; bends Te₃S₃ groups"}, {"frequency_cm-1": 121, "symmetry": "A", "area_percent_of_strongest": 20, "kinetic_energy_and_motion": "S 53%, Te 47%"}, {"frequency_cm-1": 150, "symmetry": "A", "area_percent_of_strongest": 10, "kinetic_energy_and_motion": "Te 63%, S 37%; bends Te₃S₃ groups"}, {"frequency_cm-1": 159, "symmetry": "A", "area_percent_of_strongest": 82, "kinetic_energy_and_motion": "S 72%, Te 28%; bends Te₃S₃ groups"}, {"frequency_cm-1": 168, "symmetry": "A", "area_percent_of_strongest": 21, "kinetic_energy_and_motion": "S 73%, Te 27%; bends Te₃S₃ groups"}, {"frequency_cm-1": 194, "symmetry": "A", "area_percent_of_strongest": 12, "kinetic_energy_and_motion": "S 78%, Te 22%; bends Te₃S₃ groups"}, {"frequency_cm-1": 255, "symmetry": "A", "area_percent_of_strongest": 100, "kinetic_energy_and_motion": "S 88%; stretches Te–S"}, {"frequency_cm-1": 260, "symmetry": "A", "area_percent_of_strongest": 45, "kinetic_energy_and_motion": "S 85%, Te 15%; stretches Te–S"}, {"frequency_cm-1": 275, "symmetry": "A", "area_percent_of_strongest": 7, "kinetic_energy_and_motion": "S 84%, Te 16%; stretches Te–S"}, {"frequency_cm-1": 299, "symmetry": "A", "area_percent_of_strongest": 49, "kinetic_energy_and_motion": "S 93%; stretches Te–S symmetrically"}, {"frequency_cm-1": 421, "symmetry": "A", "area_percent_of_strongest": 28, "kinetic_energy_and_motion": "S 100%; stretches S–S"}], "optical_modes_by_where_symmetry_allows_them": {"Raman and infrared": "15A"}, "mean_electronic_permittivity": 11.81}, "ground_state": {"method": "r²SCAN+rVV10", "program": "dft", "energy_above_hull_meV_per_atom": 38, "magnetic_order": "none"}, "notes_on_the_results": {"notes": ["The line at 159 cm⁻¹ is 82% as strong as the strongest, so a small error could make them change places.", "In the vibration at 255 cm⁻¹, with the largest move of an atom taken as 0.1 Å, the first-order changes of length include −0.04 to +0.11 Å for Te–S (2.46 to 2.51 Å long, and changing most at 2.50).", "For the three strongest lines, the sites with at least 15% of the kinetic energy are: S1 (47%) and S2 (36%) in the A line at 255 cm⁻¹; S3 (45%) and S2 (27%) in the A line at 159 cm⁻¹; S3 (59%) and S1 (22%) in the A line at 299 cm⁻¹. An element's sites are numbered in the structure's order.", "With a least direct gap of only 1.32 eV in r²SCAN+rVV10, the Raman strengths are rough, and in our test a gap of 1.2 eV gave ZnO the wrong strongest line. They grow fast as a gap narrows, so any error in the gap shows in them, and a laser of 2.33 eV that is near the real gap, or above it, gives other strengths, by resonance.", "A separate calculation of its harmonic spectrum, by frozen waves, found no imaginary mode at its own wavevectors."]}, "run_times": {"this_property": ["r²SCAN+rVV10 finite-difference Γ-point phonons with their ground state (6 atoms, 140 k-points): 1.7 min on 16 vCPUs (AMD EPYC).", "r²SCAN DFPT permittivity and Born charges with their ground state (6 atoms, 140 k-points, further k-points of its own for the field's response): 63 s on 16 vCPUs (AMD EPYC).", "r²SCAN DFPT Raman tensors and χ⁽²⁾ with their ground state (6 atoms, 108 k-points, 605-point k-mesh for the density and further k-points of its own for the field's response): 5.0 min on 16 vCPUs (AMD EPYC).", "Together these used 2.1 vCPU-hours."]}}